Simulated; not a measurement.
{"formula": "FrRh(SO4)2", "space_group": "P-1", "property": "Bader charges", "method": {"name": "r²SCAN, with Bader's analysis of the density", "program": "our DFT code", "known_error": "In our tests on over 100 crystals, our DFT code's and VASP's mean charges of an element differed by 0.01 e in the median, and by about 0.3 e at most, in perchlorates, where our DFT code's match a calculation with all the electrons."}, "notes": ["Sites are numbered by element in the order of the structure's list, and are given only where an element's atoms differ by 0.05 e or more.", "A Bader charge is not an oxidation state: in a salt it's usually smaller, and in an alloy it also counts how the atoms share the space.", "Our own script averages the atoms' charges, and gives any maximum of the density on a bond between two like atoms of a non-metal or metalloid to those atoms.", "The values leave out spin–orbit coupling.", "The remaining notes are on the crystal's structure and ground state.", "Nearly all the compounds of Fr from which the hull is built are copies of like elements' compounds, so a missing competing phase is likelier than usual.", "In our tests on compounds of Rh, Ir, Pd, Pt or Au with oxygen or a halogen, the gap in r²SCAN was typically 30 to 50% narrower than HSE06's, which may itself be too wide."], "structure": {"cell": {"a": 4.806, "b": 4.908, "c": 8.983, "alpha": 74.57, "beta": 78.16, "gamma": 63.66}, "sites": [["Fr", "1a", 0, 0, 0], ["Rh", "1h", 0.5, 0.5, 0.5], ["S", "2i", 0.1776, 0.2203, 0.3258], ["O", "2i", 0.1676, 0.5881, 0.6855], ["O", "2i", 0.2239, 0.8872, 0.3576], ["O", "2i", 0.2746, 0.2678, 0.4589], ["O", "2i", 0.3355, 0.3002, 0.1764]], "relaxed_in": "r²SCAN", "starting_structure": "a guess, made by putting other elements into another crystal's structure, with its cell estimated from like compounds, by learned potentials and a fit to DFT's volumes"}, "values": {"mean_charges_e": {"Fr": 0.95, "Rh": 1.57, "S": 4.05, "O": -1.33}, "charges_of_unlike_sites_e": {"O1": -1.28, "O2": -1.3, "O3": -1.31, "O4": -1.42}, "mean_basin_volumes_Å3": {"Fr": 41.4, "Rh": 12.0, "S": 3.5, "O": 14.9}}, "ground_state": {"method": "r²SCAN", "program": "our DFT code", "energy_above_hull_meV_per_atom": 0, "magnetic_order": "none"}, "run_times": {"this_property": ["Our DFT code, r²SCAN single point with Bader charges (12 atoms, 224 k-points): 28 s on 16 vCPUs (Intel Xeon)."]}}